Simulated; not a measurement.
{"subject": "Segregation of Zn to the Σ13 (431)[-111] symmetric tilt boundary of Mo (bcc)", "series": ["Guests at the Σ13 (431)[-111] symmetric tilt boundary of Mo (bcc), in which the guest changes", "Zn at the grain boundaries of Mo (bcc), in which the boundary changes", "Zn at the Σ13 (431)[-111] symmetric tilt boundary of bcc metals, in which the host changes"], "method": "Plane-wave PAW r²SCAN, at a cutoff of 450 eV, with no spin–orbit coupling, zero-point energy or entropy. The periodic cell has 160 sites and one guest for every 1.01 nm² of the boundary, 10.3 Å from its images. Its size is fixed, and its second boundary, whose atoms are held, is 12.6 Å away. The learned potential PET-MAD proposed forms at the boundary from 21 starts. r²SCAN relaxed 6 of those forms, mostly the likeliest to be lowest. The perfect crystal, in a cell of 128 sites, was searched likewise. The starts had the guest both on sites and in holes, and an atom that it replaces goes to the perfect crystal. A guest beside a vacancy wasn't tried, and a large one may lie lower there. Relaxations ran to 0.015 eV/Å, looser than the program's default, on 4 k-points with a Gaussian smearing of 0.25 eV. Each energy is a single point on 24 k-points, at a smearing of 0.15 eV, with a search for lower electronic states, extrapolated to no smearing. In those the program solves a few k-points and interpolates to the rest, which isn't its default, and the search's trials take a coarser mesh. The other cells' meshes are about as dense. The other methods are such single points on r²SCAN's lowest structures, scaled to their own volume of Mo: PBEsol (300 eV, lengths × 0.9932) and RPBE (300 eV, lengths × 1.008). Neighbours are an element's atoms up to 1.25 times as far as its nearest. A segregation energy is a form's energy less that of the guest's lowest form in the perfect crystal, so a negative one means that the boundary binds it. Whether the guest would dissolve or precipitate isn't tested.", "known_errors": "In our tests on 14 cases in metals, twice the area moved the lowest segregation energy by 0.04 eV on average (6% of the mean size, and at most 0.20 eV), and the change in the work of separation by 0.05 eV on average (5% of the mean size, and at most 0.39 eV). Harder searches on other potentials found a form over 0.05 eV lower, in the bulk or at the boundary, in none of 40 random cases, and on the faces in 1 of 40.", "lab_check": "This sort missed its lab check, of segregation energies in metals. Differences between guests' enthalpies in one metal were off by 0.43 eV, or 139% of their measured size. The median of three of our higher-energy boundaries stood for a polycrystal. Ours is the lowest site's energy at 0 K, while a measurement is made hot, and averages over many sites.", "clean_boundary": {"method": "r²SCAN", "crystal": "bcc", "sigma": 13, "disorientation_deg": 27.8, "energy_J_m2": 1.931, "excess_volume_A": 0.25, "work_of_separation_J_m2": 4.53, "roomiest_hole_radius_A": 2.06, "roomiest_hole_radius_in_the_bulk_A": 1.76, "repeat_in_coincidence_cells": 1, "found_by": "A search of 2,399 trials on interatomic potentials, ranked by the learned PET-MAD, varied the grains' slide, the boundary's number of atoms and its repeat, at the crystal's composition. r²SCAN relaxed the lowest candidates, and this is the lowest of those that ended soundly, or the simplest that ties with it."}, "in_the_perfect_crystal": [{"form": "in place of Mo", "r²SCAN": {"site_without_the_guest": {"neighbours": "14 Mo at a mean 2.91 Å", "Voronoi_volume_A3": 15.6}, "guest_to_neighbours_A": {"Mo": [2.76, 2.76, 2.76, 2.76, 2.76, 2.76, 2.76, 2.76, 3.11, 3.11, 3.11, 3.11, 3.11, 3.11]}, "guest_Voronoi_volume_A3": 15.9, "largest_move_of_the_host_A": 0.04, "guest_Bader_charge_e": -0.15}}], "at_the_boundary": [{"form": "in place of Mo, 0.6 Å from the plane (the tightest site)", "such_places_per_nm2": 7.9, "r²SCAN": {"site_without_the_guest": {"neighbours": "10 Mo at a mean 2.78 Å", "Voronoi_volume_A3": 15.5}, "guest_to_neighbours_A": {"Mo": [2.52, 2.56, 2.66, 2.72, 2.73, 2.74, 2.88, 2.89, 2.91, 3.04]}, "guest_Voronoi_volume_A3": 15.5, "largest_move_of_the_host_A": 0.13, "guest_Bader_charge_e": -0.4, "segregation_energy_eV": -0.43}}, {"form": "in place of Mo, 1.7 Å from the plane", "such_places_per_nm2": 7.9, "r²SCAN": {"site_without_the_guest": {"neighbours": "9 Mo at a mean 2.78 Å", "Voronoi_volume_A3": 16.4}, "guest_to_neighbours_A": {"Mo": [2.57, 2.6, 2.7, 2.71, 2.75, 2.81, 2.82, 2.87, 2.93, 3.14, 3.14]}, "guest_Voronoi_volume_A3": 16.3, "largest_move_of_the_host_A": 0.13, "guest_Bader_charge_e": -0.26, "segregation_energy_eV": -0.19}}, {"form": "in place of Mo, 2.3 Å from the plane", "such_places_per_nm2": 7.9, "r²SCAN": {"site_without_the_guest": {"neighbours": "11 Mo at a mean 2.84 Å", "Voronoi_volume_A3": 16.2}, "guest_to_neighbours_A": {"Mo": [2.61, 2.66, 2.7, 2.71, 2.79, 2.8, 2.81, 2.87, 3.01, 3.05, 3.13, 3.25]}, "guest_Voronoi_volume_A3": 16.3, "largest_move_of_the_host_A": 0.06, "guest_Bader_charge_e": -0.21, "segregation_energy_eV": -0.14}}, {"form": "in place of Mo, 0.9 Å from the plane (the roomiest site)", "such_places_per_nm2": 7.9, "r²SCAN": {"site_without_the_guest": {"neighbours": "12 Mo at a mean 2.95 Å", "Voronoi_volume_A3": 17.7}, "guest_to_neighbours_A": {"Mo": [2.76, 2.76, 2.82, 2.83, 2.85, 2.85, 2.86, 2.93, 3.18, 3.2, 3.21, 3.23, 3.37]}, "guest_Voronoi_volume_A3": 18.0, "largest_move_of_the_host_A": 0.08, "guest_Bader_charge_e": -0.07, "segregation_energy_eV": -0.11}}, {"form": "in place of Mo, 2.9 Å from the plane", "such_places_per_nm2": 7.9, "r²SCAN": {"site_without_the_guest": {"neighbours": "14 Mo at a mean 2.90 Å", "Voronoi_volume_A3": 15.5}, "guest_to_neighbours_A": {"Mo": [2.7, 2.72, 2.72, 2.73, 2.77, 2.78, 2.8, 2.83, 2.91, 3.06, 3.07, 3.12, 3.15, 3.18]}, "guest_Voronoi_volume_A3": 15.6, "largest_move_of_the_host_A": 0.09, "guest_Bader_charge_e": -0.15, "segregation_energy_eV": -0.06}}, {"form": "in place of Mo, 3.5 Å from the plane", "such_places_per_nm2": 7.9, "r²SCAN": {"site_without_the_guest": {"neighbours": "14 Mo at a mean 2.92 Å", "Voronoi_volume_A3": 15.9}, "guest_to_neighbours_A": {"Mo": [2.71, 2.73, 2.75, 2.77, 2.77, 2.82, 2.84, 2.87, 2.94, 3.08, 3.12, 3.13, 3.17, 3.19]}, "guest_Voronoi_volume_A3": 16.1, "largest_move_of_the_host_A": 0.1, "guest_Bader_charge_e": -0.15, "segregation_energy_eV": 0.18}}], "lowest_form": {"segregation_energy_eV": {"r²SCAN": -0.43, "PBEsol": -0.38, "RPBE": -0.33}, "agreement": "The methods agree on the sign. In r²SCAN, PBEsol and RPBE the boundary binds the guest. They span 0.10 eV, or 23% of the largest."}, "cohesion": {"method": "The cell is parted at the weakest cut that was found for the clean boundary (others may be as weak) by 13 Å of vacuum, with a dipole correction, and relaxed. The change in the work of separation is the guest's energy on the faces less that in its lowest form at the boundary (Rice and Wang's measure), so a positive one strengthens it and a negative one embrittles it. This is ideal brittle parting, with no plasticity, and it matters only as far as the guest gathers there. r²SCAN relaxed 3 of the potential's forms on the faces.", "lab_check": "This sort passed its lab check, of the sign of a guest's effect on cohesion in metals. Most of those measurements are loose, and the size of the change is unchecked.", "with_the_guest_in_its_lowest_form_on_or_just_under_either_face": {"form": "in place of Mo, in the outermost plane of a face", "r²SCAN": {"site_without_the_guest": {"neighbours": "8 Mo at a mean 2.80 Å"}, "guest_to_neighbours_A": {"Mo": [2.67, 2.75, 2.75, 2.8, 2.81, 3.04, 3.05, 3.05]}, "largest_move_of_the_host_A": 0.1, "guest_Bader_charge_e": -0.26, "change_in_work_function_eV": 0.03, "segregation_energy_eV": -1.4}, "change_in_work_of_separation_eV_per_guest": {"r²SCAN": -0.97, "PBEsol": -1.0, "RPBE": -1.04}, "at_this_coverage": {"r²SCAN": {"J_m2": -0.15, "percent_of_the_clean_work": -3.4}}, "agreement": "The methods agree on the sign. In r²SCAN, PBEsol and RPBE it lowers the work of separation of the boundary. They span 0.07 eV, or 7% of the largest."}, "with_the_guest_left_where_that_cut_finds_it": "the same form"}, "structure": {"about": "The lowest form at the boundary, relaxed in r²SCAN, in Å, from the guest outwards. The boundary is normal to z.", "cell": [[10.915, 0.0, 0.0], [-4.548, 9.276, 0.0], [0.0, 0.0, 25.211]], "atoms": "Zn 0.00 0.00 0.00; Mo -0.66 -0.54 2.37; Mo 0.81 1.74 -1.69; Mo -1.04 -0.85 -2.30; Mo 0.78 -2.60 -0.23; Mo 2.73 0.02 0.05; Mo -2.74 0.01 0.02; Mo 1.30 2.13 1.43; Mo 1.66 -0.82 -2.22; Mo -1.43 2.06 1.47; Mo -1.91 1.68 -1.67; Mo -1.93 -2.50 -0.24; Mo 2.06 -0.53 2.36; Mo -3.37 -0.53 2.36; Mo 0.36 -2.94 2.97; Mo -0.13 0.97 -4.12; Mo -0.22 4.11 -1.06; Mo 3.52 1.71 -1.66; Mo 0.32 1.32 4.08; Mo 3.50 -2.54 -0.25; Mo -0.16 -3.31 -2.80; Mo -3.75 -0.85 -2.29; Mo 4.01 2.11 1.55; Mo -2.36 -2.94 2.99; Mo -2.40 1.32 4.09; Mo -4.20 2.09 1.55; Mo 2.51 4.13 -1.06; Mo 2.60 0.97 -4.12; Mo 0.79 -1.53 -4.71; Mo 2.58 -3.30 -2.80; Mo -1.05 3.48 -3.51; Mo 4.44 -0.84 -2.28; Mo 1.26 -1.18 4.80; Mo -2.86 0.97 -4.12; Mo -1.47 -1.18 4.81; Mo -2.95 4.11 -1.07; Mo 3.09 -2.95 2.97; Mo -2.88 -3.30 -2.81; Mo 1.68 3.47 -3.51; Mo -0.52 3.77 3.57; Mo -4.66 1.71 -1.68; Mo 3.05 1.33 4.09; Mo -2.24 4.63 1.26; Mo -1.94 -1.54 -4.73; Mo 4.79 -0.53 2.36; Mo -5.45 0.00 0.04; Mo 2.20 3.78 3.58; Mo -3.15 -4.62 1.27; Mo 3.51 -1.53 -4.70; Mo -3.25 3.78 3.57; Mo -3.77 3.46 -3.50; Mo 3.98 -1.17 4.80; Mo -4.20 -1.17 4.80; Mo -0.55 -3.68 5.42; Mo 0.79 2.74 -5.98; Mo -0.58 0.61 6.61; Mo -1.06 0.25 -6.57; Mo -5.13 1.33 4.10; Mo 6.22 -2.55 -0.25; Mo -1.05 -4.03 -5.31; Mo 1.67 0.25 -6.57; Mo -4.67 -1.54 -4.72; Mo 5.30 -3.30 -2.80; Mo -1.94 2.74 -5.98; Mo 1.67 -4.02 -5.31; Mo 1.27 3.09 6.01; Mo 2.17 -3.68 5.41; Mo -1.45 3.09 6.01; Mo -4.97 4.64 1.27; Mo 5.04 -4.62 1.27; Mo 2.15 0.61 6.61; Mo -5.59 0.97 -4.11; Mo -5.69 4.12 -1.06; Mo 5.83 -2.93 2.98; Mo -3.29 -3.67 5.42; Mo -3.30 0.61 6.61; Mo 3.52 2.74 -5.98; Mo -0.13 -2.25 -7.18; Mo 0.36 -1.90 7.28; Mo -3.79 0.25 -6.57; Mo -2.37 -1.90 7.28; Mo 4.40 0.25 -6.57; Mo -5.99 3.79 3.59; Mo -4.18 3.09 6.02; Mo 2.60 -2.25 -7.18; Mo 4.40 -4.03 -5.31; Mo -2.86 -2.25 -7.18; Mo -4.67 2.74 -5.98; Mo 3.09 -1.91 7.28; Mo -6.51 3.47 -3.51; Mo 4.90 -3.68 5.41; Mo 4.88 0.61 6.61; Mo -0.10 2.02 -8.50; Mo 0.34 2.38 8.47; Mo 0.75 -0.44 -9.01; Mo -1.04 4.52 -7.79; Mo 1.24 -4.39 7.87; Mo -2.39 2.38 8.47; Mo 2.62 2.02 -8.50; Mo -1.49 -4.39 7.87; Mo 1.69 4.52 -7.80; Mo 1.25 -0.12 9.09; Mo -2.83 2.02 -8.50; Mo 5.32 -2.25 -7.18; Mo -1.48 -0.12 9.09; Mo -1.98 -0.44 -9.01; Mo 3.07 2.38 8.48; Mo 5.81 -1.90 7.28; Mo 3.48 -0.44 -9.01; Mo -6.92 3.09 6.02; Mo -3.77 4.52 -7.79; Mo 7.14 -4.02 -5.32; Mo 3.96 -4.39 7.87; Mo 3.98 -0.12 9.09; Mo -4.21 -0.12 9.09; Mo -1.05 -2.99 -9.63; Mo -0.55 -2.62 9.80; Mo -4.71 -0.44 -9.01; Mo -5.12 2.38 8.47; Mo 1.67 -2.99 -9.62; Mo -5.56 2.02 -8.50; Mo 2.18 -2.62 9.80; Mo -3.28 -2.62 9.79; Mo -3.78 -2.99 -9.62; Mo 0.89 3.88 -10.24; Mo 4.40 -2.99 -9.62; Mo -0.59 1.64 10.92; Mo -1.84 3.88 -10.24; Mo -6.49 4.52 -7.80; Mo -1.03 1.25 -11.06; Mo 1.22 4.19 10.31; Mo 6.69 -4.39 7.87; Mo -1.51 4.19 10.31; Mo 2.14 1.64 10.92; Mo 1.70 1.25 -11.06; Mo 4.91 -2.62 9.80; Mo -0.26 -1.30 -11.34; Mo -3.32 1.64 10.92; Mo 0.43 -0.76 11.54; Mo 2.47 -1.30 -11.34; Mo -3.75 1.25 -11.06; Mo -2.30 -0.76 11.54; Mo -2.99 -1.30 -11.34; Mo -4.57 3.88 -10.24; Mo -4.24 4.19 10.31; Mo 4.43 1.25 -11.06; Mo 3.16 -0.76 11.54; Mo 5.20 -1.30 -11.34; Mo -6.05 1.64 10.92; Mo -5.03 -0.76 11.54; Mo 1.25 -3.39 12.36; Mo -1.48 -3.39 12.36; Mo 0.20 3.34 -12.58; Mo -6.97 4.19 10.31; Mo -7.30 3.88 -10.24; Mo -2.53 3.34 -12.58; Mo 2.92 3.34 -12.58; Mo 3.98 -3.39 12.36; Mo -5.26 3.34 -12.58; Mo 6.71 -3.39 12.36"}, "run_times": ["relaxations with the learned potential PET-MAD, which propose the guest's sites, 3 runs (128 to 160 atoms): 49 to 125 s each on 16 vCPUs (AMD EPYC, Intel Xeon).", "r²SCAN relaxation, 12 runs (128 to 160 atoms): 177 to 1,406 s each on 8 vCPUs (AMD EPYC, Intel Xeon).", "r²SCAN single point, with a search for lower electronic states, in the DFT code, 2 runs (128 to 160 atoms): 340 to 1,703 s each on 16 vCPUs (AMD EPYC).", "r²SCAN single point, with a search for lower electronic states, in the DFT code, 2 runs (128 to 160 atoms): 38 to 69 s each on one H200.", "PBEsol stresses of the perfect crystal, for its lattice, in the DFT code (1 atoms): 5 s on 16 vCPUs (AMD EPYC).", "PBEsol single point, with a search for lower electronic states, in the DFT code, 3 runs (128 to 160 atoms): 20 to 32 s each on one H200.", "PBEsol single point, with a search for lower electronic states, in the DFT code (128 atoms): 144 s on 16 vCPUs (AMD EPYC).", "RPBE stresses of the perfect crystal, for its lattice, in the DFT code (1 atoms): 4 s on 16 vCPUs (AMD EPYC).", "RPBE single point, with a search for lower electronic states, in the DFT code, 3 runs (128 to 160 atoms): 20 to 28 s each on one H200.", "RPBE single point, with a search for lower electronic states, in the DFT code (128 atoms): 100 s on 16 vCPUs (AMD EPYC).", "r²SCAN single point, with a search for lower electronic states, in the DFT code, 8 runs (160 to 161 atoms): 42 to 101 s each on one H100.", "PBEsol single point, with a search for lower electronic states, in the DFT code, 2 runs (160 atoms): 23 to 35 s each on one H100.", "RPBE single point, with a search for lower electronic states, in the DFT code, 2 runs (160 atoms): 28 to 31 s each on one H100.", "r²SCAN relaxation, 2 runs (160 atoms): 354 to 479 s each on 16 vCPUs (AMD EPYC).", "r²SCAN relaxation, 3 runs (160 to 161 atoms): 21 to 22 s each on one H100."]}